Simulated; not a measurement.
{"title": "Ordered monolayers of R–OH (R = dodecyl) on bare RuAl(110)", "method": "Plane-wave PAW DFT in VASP 6.6.1, at 0 K with no vibrations. rev-vdW-DF2 relaxed the structures, and r²SCAN+rVV10, optB88-vdW and BEEF-vdW are single points on those. The three vdW-DFs use VASP's recommended PAW datasets at 500 eV, and r²SCAN+rVV10 harder ones at 600 eV. The single points have real-space projectors, a dipole correction and on a metal a finer mesh of k-points than the relaxations. Smearing is Gaussian, of 0.15 eV on a metal and otherwise 0.03, and energies are extrapolated to none. At each density, rigid molecules with extended chains were packed from random starts, the learned potential PET-MAD-S with D3 relaxed and varied the best of those, and DFT relaxed the lowest few. The free molecule is the lowest of up to four conformers, with its chain extended.", "known_errors": "This kind of calculation missed our marks against measured monolayers, each of which was compared at its measured density, or else at the one with the lowest energy per molecule. For 33 layers the change of work function was off by 0.5 to 0.6 eV (69 to 87%, by the functional), mostly too negative, which is about as poor as guessing one value. Only 8 of those were measured from a clean face, and there rev-vdW-DF2 was off by 0.4 eV (56%). The tilts of 22 were off by 23° (109%), mostly too large. The thicknesses of 13 were off by 18%, and the densities of 18 by 19%, both mostly too small. The energies are unchecked. A second, harder search of 55 random layers found a packing over 0.1 eV lower for 3 of them, by up to 0.3 eV (16%). It moved their changes of work function, which depend strongly on the packing, by about 0.14 eV (12%) on average, and by up to 1.6 eV. Finer k-points moved 16 layers' energies by at most 0.02 eV (0.3% on average). The layer is a perfect crystal with at most three molecules in its cell, on a flat face. So small a cell can space the heads unevenly, which overstates a layer's crowding. A real layer has disordered chains, domains and pinholes, and may rebuild the face, as thiolates do on Cu, Ag and Au by binding adatoms. The search started from the stated form of the head, with acidic protons free to move, so another form may be lower. No barrier to forming the layer, or to its falling apart, was calculated. The energies leave out the entropy that a gas loses on binding, and any solvent, so they don't by themselves say which density forms. ", "face": {"name": "bare RuAl(110)", "made": "The slab was cut from the bulk crystal, with 4 atomic layers. The lowest 2 are held at the bulk's places. It keeps the lattice constants of r²SCAN+rVV10, and was relaxed again in each layer's own cell.", "caveat": "In r²SCAN+rVV10 this slab is slightly lower with weak magnetic moments, which may be an artefact of the functional."}, "molecule": {"formula": "C₁₂H₂₆O", "smiles": "OCCCCCCCCCCCC", "R": "dodecyl"}, "equation": "R–OH → RO* + ½ H₂", "notation": "* marks what is on the face, and a negative energy is downhill from the clean face and the gas. A tilt is from the face's normal, and the thickness runs from the clean face's highest atom to each molecule's highest, both other than H, and is averaged over the cell's molecules. The change of work function is that of the vacuum level over the face, against that under the slab.", "layers": [{"molecules_per_nm²": 5.32, "area_per_molecule_Å²": 18.8, "molecules_in_the_cell": 2, "k_points": "6×8", "energy_of_the_equation_per_molecule_eV": {"rev-vdW-DF2": -1.89, "r²SCAN+rVV10": -1.91, "optB88-vdW": -2.36, "BEEF-vdW": -1.33}, "energy_per_area_in_rev-vdW-DF2_eV_per_nm²": -10.0, "change_of_work_function_eV": {"rev-vdW-DF2": -2.18, "r²SCAN+rVV10": -2.22, "optB88-vdW": -2.16, "BEEF-vdW": -2.09}, "work_function_of_the_clean_slab_eV": {"rev-vdW-DF2": 4.94, "r²SCAN+rVV10": 4.81, "optB88-vdW": 4.91, "BEEF-vdW": 4.91}, "tilt_of_each_tail_degrees": [22, 26], "thickness_Å": 15.3, "gauche_bonds_within_the_cell's_tails": 0, "each_molecule's_bonds_to_the_face_Å": ["O–Al 1.97, O–Al 1.98, O–Ru 2.52", "O–Al 1.99, O–Al 1.99, O–Ru 2.39"], "packings_relaxed_with_the_potential": 80, "DFT's_other_packings_above_it_eV_per_molecule": [0.01, 0.04]}, {"molecules_per_nm²": 3.99, "area_per_molecule_Å²": 25.1, "molecules_in_the_cell": 1, "k_points": "7×10", "energy_of_the_equation_per_molecule_eV": {"rev-vdW-DF2": -2.03, "r²SCAN+rVV10": -2.07, "optB88-vdW": -2.47, "BEEF-vdW": -1.59}, "energy_per_area_in_rev-vdW-DF2_eV_per_nm²": -8.1, "change_of_work_function_eV": {"rev-vdW-DF2": -1.91, "r²SCAN+rVV10": -1.99, "optB88-vdW": -1.91, "BEEF-vdW": -1.86}, "work_function_of_the_clean_slab_eV": {"rev-vdW-DF2": 4.95, "r²SCAN+rVV10": 4.8, "optB88-vdW": 4.91, "BEEF-vdW": 4.9}, "tilt_of_each_tail_degrees": [45], "thickness_Å": 12.3, "gauche_bonds_within_the_cell's_tails": 0, "each_molecule's_bonds_to_the_face_Å": ["O–Al 2.00, O–Al 2.00, O–Ru 2.34"], "packings_relaxed_with_the_potential": 66, "DFT's_other_packings_above_it_eV_per_molecule": [0.05]}, {"molecules_per_nm²": 3.19, "area_per_molecule_Å²": 31.3, "molecules_in_the_cell": 2, "k_points": "5×6", "energy_of_the_equation_per_molecule_eV": {"rev-vdW-DF2": -1.94, "r²SCAN+rVV10": -1.97, "optB88-vdW": -2.36, "BEEF-vdW": -1.5}, "energy_per_area_in_rev-vdW-DF2_eV_per_nm²": -6.2, "change_of_work_function_eV": {"rev-vdW-DF2": -1.65, "r²SCAN+rVV10": -1.69, "optB88-vdW": -1.64, "BEEF-vdW": -1.58}, "work_function_of_the_clean_slab_eV": {"rev-vdW-DF2": 4.95, "r²SCAN+rVV10": 4.81, "optB88-vdW": 4.92, "BEEF-vdW": 4.91}, "tilt_of_each_tail_degrees": [54, 57], "thickness_Å": 10.5, "gauche_bonds_within_the_cell's_tails": 0, "each_molecule's_bonds_to_the_face_Å": ["O–Al 1.97, O–Al 1.98, O–Ru 2.33", "O–Al 1.97, O–Al 1.98, O–Ru 2.55"], "packings_relaxed_with_the_potential": 80, "DFT's_other_packings_above_it_eV_per_molecule": [0.0, 0.01]}], "between_the_densities": {"molecules_per_nm²_with_the_lowest_energy_per_molecule": {"rev-vdW-DF2": 3.99, "r²SCAN+rVV10": 3.99, "optB88-vdW": 3.99, "BEEF-vdW": 3.99}, "one_density_is_within_0.05_eV_of_the_lowest_in_every_method": true, "energy_of_each_added_molecule_eV": {"from 3.19 to 3.99 per nm²": {"rev-vdW-DF2": -2.4, "r²SCAN+rVV10": -2.5, "optB88-vdW": -2.9, "BEEF-vdW": -1.9}, "from 3.99 to 5.32 per nm²": {"rev-vdW-DF2": -1.5, "r²SCAN+rVV10": -1.5, "optB88-vdW": -2.0, "BEEF-vdW": -0.6}}, "note": "An added molecule's energy is a small difference between two layers, which magnifies their errors several times."}, "structure_of_one_layer": {"molecules_per_nm²": 5.32, "cell_Å": [[-5.954, 4.21, 0.0], [-2.977, -4.21, 0.0], [0.0, 0.0, 42.0]], "atoms_Å": ["Ru -2.98 2.10 1.00 held", "Al -1.49 0.00 1.00 held", "Ru -2.98 0.00 3.10 held", "Al -4.47 -2.10 3.10 held", "Ru -2.97 2.09 5.27", "Al -4.47 -0.01 5.16", "Ru -5.94 0.11 7.23", "Al -4.48 2.18 7.36", "Ru -2.98 -2.10 1.00 held", "Al -7.44 0.00 1.00 held", "Ru 0.00 0.00 3.10 held", "Al -1.49 -2.10 3.10 held", "Ru -2.99 -2.10 5.28", "Al -1.48 -0.02 5.16", "Ru -2.98 0.05 7.23", "Al -4.44 -2.05 7.48", "Ru -5.95 2.10 1.00 held", "Al -4.47 0.00 1.00 held", "Ru -5.95 0.00 3.10 held", "Al -4.47 2.10 3.10 held", "Ru -5.95 2.10 5.22", "Al -7.45 -0.01 5.17", "Ru -3.00 -4.26 7.24", "Al -1.50 -2.09 7.39", "O -5.99 -2.11 8.69", "C -6.31 -2.15 10.10", "C -5.72 -0.99 10.89", "C -6.17 -1.08 12.35", "C -5.26 -0.33 13.32", "C -5.78 -0.30 14.75", "C -4.76 0.27 15.73", "C -5.30 0.50 17.14", "C -4.25 1.04 18.10", "C -4.78 1.36 19.49", "C -3.71 1.89 20.44", "C -4.24 2.24 21.83", "C -3.16 2.74 22.78", "H -5.94 -3.10 10.51", "H -7.41 -2.16 10.19", "H -6.03 -0.03 10.42", "H -4.62 -1.02 10.82", "H -6.20 -2.14 12.66", "H -7.21 -0.71 12.45", "H -4.26 -0.81 13.30", "H -5.10 0.70 12.96", "H -6.05 -1.33 15.07", "H -6.71 0.29 14.79", "H -4.38 1.24 15.34", "H -3.88 -0.40 15.78", "H -6.16 1.20 17.09", "H -5.71 -0.45 17.54", "H -3.42 0.31 18.18", "H -3.80 1.96 17.66", "H -5.24 0.46 19.93", "H -5.60 2.11 19.41", "H -3.24 2.78 20.00", "H -2.90 1.13 20.54", "H -5.03 3.01 21.73", "H -4.74 1.35 22.27", "H -2.38 1.96 22.94", "H -3.56 3.00 23.77", "H -2.66 3.63 22.37", "O -2.93 -2.40 8.74", "C -2.70 -2.72 10.13", "C -1.97 -1.59 10.84", "C -1.76 -1.84 12.33", "C -1.31 -0.59 13.10", "C -0.98 -0.87 14.56", "C -0.79 0.39 15.42", "C -0.38 0.08 16.86", "C -0.28 1.31 17.76", "C 0.17 0.97 19.18", "C 0.26 2.19 20.10", "C 0.75 1.84 21.51", "C 0.84 3.05 22.43", "H -2.11 -3.66 10.17", "H -3.68 -2.93 10.61", "H -2.56 -0.66 10.69", "H -1.00 -1.42 10.33", "H -1.02 -2.64 12.47", "H -2.70 -2.20 12.78", "H -0.42 -0.16 12.60", "H -2.10 0.18 13.04", "H -0.06 -1.49 14.62", "H -1.79 -1.48 15.01", "H -1.73 0.97 15.42", "H -0.03 1.04 14.95", "H -1.11 -0.63 17.30", "H 0.59 -0.45 16.85", "H 0.42 2.03 17.31", "H -1.27 1.82 17.79", "H 1.15 0.47 19.14", "H -0.54 0.24 19.62", "H -0.73 2.68 20.17", "H 0.94 2.94 19.65", "H 0.07 1.09 21.96", "H 1.74 1.35 21.43", "H 1.52 3.81 22.01", "H 1.23 2.77 23.43", "H -0.14 3.52 22.58"]}, "run_times": ["rev-vdW-DF2 relaxation of a molecule in VASP, with the learned potential PET-MAD-S choosing the steps, 2 runs (39 atoms): 307 to 348 s each on 32 vCPUs (AMD EPYC).", "single points of a molecule in VASP, in rev-vdW-DF2, optB88-vdW, BEEF-vdW (39 atoms): 486 s on 32 vCPUs (AMD EPYC).", "single points of a molecule in VASP, in r²SCAN+rVV10 (39 atoms): 448 s on 32 vCPUs (AMD EPYC).", "rev-vdW-DF2 relaxation of a molecule in VASP, with the learned potential PET-MAD-S choosing the steps (2 atoms): 160 s on 8 vCPUs (AMD EPYC).", "single points of a molecule in VASP, in rev-vdW-DF2, optB88-vdW, BEEF-vdW (2 atoms): 206 s on 8 vCPUs (AMD EPYC).", "single points of a molecule in VASP, in r²SCAN+rVV10 (2 atoms): 183 s on 8 vCPUs (AMD EPYC).", "search over packings with the learned potential PET-MAD-S and D3, 2 runs (100 to 116 atoms): 457 to 545 s each on 32 vCPUs (AMD EPYC, Intel Xeon).", "rev-vdW-DF2 relaxation in VASP, with the learned potential PET-MAD-S choosing the steps, 9 runs (54 to 116 atoms): 943 to 4,322 s each on 32 vCPUs (AMD EPYC, Intel Xeon).", "rev-vdW-DF2 relaxation in VASP, with the learned potential PET-MAD-S choosing the steps, 9 runs (16 to 40 atoms): 523 to 2,120 s each on 16 vCPUs (AMD EPYC, Intel Xeon).", "single points in VASP, in rev-vdW-DF2, optB88-vdW, BEEF-vdW, 6 runs (54 to 116 atoms): 1,673 to 6,999 s each on 32 vCPUs (AMD EPYC, Intel Xeon).", "single points in VASP, in rev-vdW-DF2, optB88-vdW, BEEF-vdW, 6 runs (16 to 40 atoms): 1,184 to 2,850 s each on 16 vCPUs (AMD EPYC, Intel Xeon).", "single points in VASP, in r²SCAN+rVV10, 6 runs (16 to 116 atoms): 1,364 to 5,541 s each on 32 vCPUs (AMD EPYC, Intel Xeon).", "single points in VASP, in rev-vdW-DF2, with spin, 3 runs (54 to 116 atoms): 692 to 1,775 s each on 32 vCPUs (AMD EPYC, Intel Xeon).", "search over packings with the learned potential PET-MAD-S and D3 (54 atoms): 241 s on 16 vCPUs (AMD EPYC)."]}